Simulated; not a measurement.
{"what": "One Ar atom of 25 eV hits Si(100)-(2×1), with one H on each dimer atom, after adding 5.1 HCl per nm², along the normal, as an ion from a plasma would", "aimed_at": "a point 0.1 Å from the highest Si atom", "series": "Other records change one of the energy, the projectile, the angle, the aim and the surface.", "method": "Born–Oppenheimer dynamics on r²SCAN forces from plane-wave PAW DFT in VASP, at a cutoff of 400 eV, with the PAW files Si_GW, H_GW, Cl_h and Ar_GW, the Γ point, Gaussian smearing of 0.08 eV and no dipole correction. Our script moved the atoms by velocity Verlet, with a varying time step. The slab was relaxed in r²SCAN, to forces of 0.04 eV/Å, and starts at rest, with no thermal or zero-point motion. The Ar arrives as a neutral atom with 25 eV far from the surface, and stands for an ion that has been neutralised on its way in. The atoms at the slab's back are on weak springs, with friction and a mass of at least 16 daltons, so that they take up the shock as a deep solid would. Atoms over 6.1 Å to the side of the first contact have a weaker friction, which takes up what would have spread sideways, unless the projectile has touched them or they're off their sites. Spin-polarised states are tried as atoms come loose. They're also tried every 70 steps while a bond is broken. From 218 fs on, up to 32 more trials come every four steps while a recoil of B, C, N, O, S, Se, Mo or W that has been torn from its bonds has no moment, or has come back with a high spin (when a lower one is tried), and up to 20 of them every ten steps while a bond is broken and there's no spin. A torn recoil counts as loose. If a trial's state is lower, and the atom or group that gains the moment is loose, that gets the difference back as motion, having been pulled back by too high a state. Otherwise the difference is lost. Whatever comes clear of the slab is taken out of the cell, and its energy is corrected for the rest of its way by calculating it and the slab apart. The run ends 60 fs after the last atom had 1 eV or was on its way out, or at a limit of time or steps. It goes on for up to 510 fs after the hardest collision while a halogen, or a projectile heavier than He, is driven in and most of the energy is potential, since it may then rebound. If a bond has changed, an atom other than H is over 2 Å from its place, or the slab has gained or lost an atom, it's then relaxed with its back held, which is a sudden quench.", "surface": "The slab was cut from the bulk crystal, with 7 atomic layers and an H-capped back. The lowest 2 layers and their H are held. This is the flat monohydride, whereas a wafer that was last cleaned in HF is rougher and richer in H. The modified layer is the lowest of 11,520 structures that a search on learned potentials tried, of which r²SCAN+rVV10 in our DFT code relaxed and ranked the best. It needn't be the form that a plasma leaves. For this impact it was repeated sideways, to 2 times the area. The cell is Si₁₁₂Cl₁₂H₆₀, over 236 Å², and 12.3 Å thick. Here only 64 atoms count as its back, and the rest are free. Before the impact, as judged by distance, 12 of the cell's 12 Cl atoms are already bonded to the host (as 4 SiCl₃).", "known_errors": "This is one trajectory, and no yield or mean. The first collision changes smoothly with the aim and the energy, but what leaves and what damage stays can change wholly with a shift of a few tenths of an Å, as a real surface's vibrations would bring. The surface is undamaged, where one under a plasma is soon disordered. The electrons stay in their ground state, so an ion's neutralisation energy and any heating of the electrons are left out. Along the part of its path that lies no more than 1 Å outside the slab, Lindhard and Scharff's formula puts the projectile's loss to them at 0.3 eV (1% of its energy), which is only a rough guide for so slow an atom. The usual cells' sizes and frictions were tested with the learned potential NEP89 and a ZBL repulsion, on 780 impacts of Ar at 25 to 75 eV on 13 surfaces, against cells of about 800 to 1,500 atoms, which for the amorphous ones were wider but no deeper. The projectile's fate was the same in 97%, and the energy that it kept differed by a mean 0.4% of the impact's. Where either cell lost an atom off its top, both lost as many in about 70%. The counts of broken bonds differed by 28% of their mean. This sort of impact hasn't been checked against measurements.", "depths": "Depths count down from the host's top, which is the highest atom of its own elements in the slab at rest, outside any loose molecule, and are negative above that. Bonds are judged by distance.", "first_atoms_near_the_line_of_flight_in_r²SCAN": [{"atom": "Cl", "depth_Å": -1.07, "off_the_line_by_Å": 1.65, "bonded_to": "1 Si", "its_shortest_bond_Å": 2.05, "Bader_charge_e": -0.74}, {"atom": "Si", "depth_Å": 0.0, "off_the_line_by_Å": 0.1, "bonded_to": "1 Si and 3 Cl", "its_shortest_bond_Å": 2.05, "Bader_charge_e": 1.82}, {"atom": "Cl", "depth_Å": -0.86, "off_the_line_by_Å": 1.96, "bonded_to": "1 Si", "its_shortest_bond_Å": 2.05, "Bader_charge_e": -0.73}, {"atom": "Si", "depth_Å": 2.21, "off_the_line_by_Å": 0.77, "bonded_to": "3 Si and 1 H", "its_shortest_bond_Å": 1.5, "Bader_charge_e": 0.79}], "outcome_in_r²SCAN": "The Ar is reflected, and keeps 1.84 eV (7.4% of its energy). Knocked off the top: SiCl₂. Once relaxed, atoms of the slab that have moved by over 1 Å: 3 Si, 2 Cl and 6 H (the deepest began 3.5 Å beneath the host's top). The furthest move is 2.88 Å. Bonds between its remaining atoms that are broken: 2 Si–Si and 1 Si–H. New ones: 2 Si–H, 1 Si–Si and 1 Si–Cl (1.50 to 2.36 Å).", "the_trajectory_in_r²SCAN": {"fs": 588, "steps": 382, "the_projectile's_greatest_depth_Å": -1.34, "its_closest_approaches_Å": {"Cl": 2.05, "Si": 1.62}, "falls_to_a_lower_electronic_state": ["0.04 eV at 280 fs", "0.01 eV at 362 fs"], "what_came_clear": [{"what": "Ar", "through": "the top", "clear_after_fs": 105, "kinetic_energy_far_away_eV": 1.84, "degrees_from_the_normal": 23, "turned_by_degrees": 157, "cost_of_the_rest_of_its_way_when_taken_out_eV": 0.01}, {"what": "SiCl₂", "through": "the top", "clear_after_fs": 529, "from_depths_Å": [-0.9, 0.0, -0.2], "kinetic_energy_far_away_eV": 1.11, "degrees_from_the_normal": 30, "cost_of_the_rest_of_its_way_when_taken_out_eV": 0.05, "kinetic_energy_of_spinning_and_vibrating_then_eV": 0.72}], "greatest_kinetic_energy_of_one_of_the_slab's_atoms_eV": {"Si": {"in_the_trajectory": 4.26, "from_a_head-on_collision_of_two_free_atoms": 24.24}, "H": {"in_the_trajectory": 0.57, "from_a_head-on_collision_of_two_free_atoms": 2.4}, "Cl": {"in_the_trajectory": 4.8, "from_a_head-on_collision_of_two_free_atoms": 24.91}}, "where_the_energy_is_at_the_end_eV": {"the_motion_of_all_that_left": 3.67, "the_motion_of_all_that_stayed": 3.31, "potential_energy": 9.46, "taken_up_by_friction": 8.46, "lost_in_changes_of_electronic_state": 0.05, "lost_by_the_total's_error": 0.05}, "some_steps": {"columns": ["fs", "the projectile's depth, Å", "its kinetic energy, eV", "its nearest atom, Å", "the slab's kinetic energy, eV", "the potential energy, eV"], "rows": [[1.2, -4.34, 25.01, "Cl 3.66", 0.0, -0.01], [7.1, -3.69, 24.9, "Cl 3.10", 0.0, 0.1], [13.0, -3.05, 23.99, "Cl 2.58", 0.01, 0.98], [19.0, -2.42, 20.34, "Cl 2.19", 0.24, 4.41], [26.9, -1.74, 11.18, "Si 1.78", 2.93, 10.88], [31.5, -1.48, 4.76, "Si 1.62", 7.0, 13.26], [45.7, -1.4, 1.03, "Si 2.23", 14.02, 9.93], [69.9, -1.96, 1.74, "Si 2.94", 13.16, 10.07], [92.1, -2.57, 1.84, "Si 3.71", 8.4, 14.73], [132.6, null, null, null, 5.16, 17.72], [580.8, null, null, null, 3.18, 9.68]]}}, "the_hardest_collision": {"about": "The step with the greatest force on the projectile, before anything had left. Its potential energy counts from the slab at rest and the projectile far away, and is a single point in each method on r²SCAN's structures. ", "fs": 31.5, "depth_Å": -1.48, "nearest_atom": "Si", "distance_Å": 1.62, "r²SCAN_force_eV_per_Å": 30.8, "the_projectile's_kinetic_energy_eV": 4.76, "potential_energy_eV": {"r²SCAN": 13.26, "r²SCAN+rVV10": 13.13, "PBEsol": 12.44, "RPBE": 13.7}, "the_methods'_spread": "1.26 eV, which is 5% of the impact's energy"}, "afterwards": {"about": "The slab was relaxed in r²SCAN to forces of 0.04 eV/Å, which can leave a few tenths of an eV of strain. The lasting energy is that of this slab, and of each atom or group that was taken out, relaxed and at rest, over the untouched slab's and the free projectile's. The other methods' are single points on r²SCAN's structures. One k-point couples the damage to its periodic images, so each method's value includes +0.22 eV, by which a shifted 2×2 mesh changes r²SCAN's on the same structures.", "lasting_energy_eV (negative is downhill)": {"r²SCAN": 5.56, "r²SCAN+rVV10": 5.82, "PBEsol": 4.97, "RPBE": 4.66}, "methods_on_its_sign": "they agree", "starting_places_with_no_like_atom_within_1_Å": "4 Si, 4 Cl and 6 H", "the_furthest_moves_of_over_1_Å": ["H from 4.01 -2.09 -0.83 to 3.56 0.75 -0.86", "H from 4.77 0.17 -0.48 to 2.56 -1.42 -1.15", "H from 2.50 -0.26 -1.19 to 4.90 -1.22 -0.50", "Cl from 1.15 1.19 1.07 to -0.22 2.57 -0.16", "H from 3.75 2.05 -1.58 to 3.10 3.56 -2.82", "Si from 2.74 2.99 -2.13 to 1.19 2.74 -1.63", "Si from -1.54 -0.93 -3.48 to -0.67 -1.77 -2.44", "H from -1.15 6.75 -1.37 to -0.29 5.85 -0.84", "H from 0.55 5.09 -1.11 to 1.04 4.34 -2.05", "Si from -0.39 0.67 -2.21 to -1.23 0.33 -3.13"]}, "starting_structure": {"about": "36 atoms at and beneath the first contact, relaxed in r²SCAN. All places are in Cartesian Å, with x and y from the aim, and z from the host's top. The line of flight crosses x = y = 0 at z = 0.00.", "cell": [[10.872, 10.872, 0.0], [-10.872, 10.872, 0.0], [0.0, 0.0, 26.3]], "r²SCAN_gap_on_these_k-points_eV": 1.67, "atoms": ["Cl 1.15 1.19 1.07", "Cl -4.46 -3.97 0.99", "Cl -1.95 0.09 0.86", "Cl 0.53 -1.97 0.24", "Si -0.09 -0.03 0.00", "Cl -3.28 4.02 -0.09", "H 4.77 0.17 -0.48", "H 4.01 -2.09 -0.83", "H -2.46 -2.62 -0.89", "H 2.07 3.66 -0.99", "H 0.55 5.09 -1.11", "H 0.55 -5.78 -1.11", "H 2.50 -0.26 -1.19", "Si 3.91 -0.70 -1.33", "H -1.15 -4.12 -1.37", "H 3.75 2.05 -1.58", "H 4.12 -3.98 -1.69", "H -4.09 -1.07 -1.71", "H -1.41 1.73 -1.94", "Si -0.22 -5.01 -2.12", "Si -3.07 -2.08 -2.13", "Si 2.74 2.99 -2.13", "Si -0.39 0.67 -2.21", "H -4.33 1.65 -2.25", "H 2.04 -2.81 -2.61", "H -2.41 3.62 -2.77", "Si 1.26 1.77 -3.47", "Si 1.19 -3.69 -3.46", "Si -1.54 -0.93 -3.48", "Si -1.48 4.49 -3.53", "Si 4.47 -0.43 -3.60", "Si -4.69 1.29 -3.66", "Si -0.14 -2.29 -4.81", "Si 2.64 0.44 -4.83", "Si -0.11 3.13 -4.85", "Si -2.89 0.39 -4.87"]}, "run_times": ["r²SCAN relaxation in VASP (184 atoms): 658 s on 32 vCPUs (Intel Xeon).", "single points of a free atom or molecule in VASP, in several spin states (r²SCAN), 2 runs (1 to 3 atoms): 32 to 64 s each on 16 vCPUs (AMD EPYC, Intel Xeon).", "a leg of a r²SCAN trajectory in VASP, 7 runs (185 atoms): 6,660 to 7,836 s each on 32 vCPUs (AMD EPYC, Intel Xeon).", "single points in VASP (r²SCAN, r²SCAN+rVV10, PBEsol, RPBE), 3 runs (181 to 185 atoms): 335 to 442 s each on 32 vCPUs (AMD EPYC, Intel Xeon).", "single points of a free atom or molecule in VASP, in several spin states (r²SCAN, r²SCAN+rVV10, PBEsol, RPBE), 2 runs (1 to 3 atoms): 54 to 81 s each on 16 vCPUs (AMD EPYC).", "r²SCAN relaxation in VASP, after an impact (181 atoms): 2,321 s on 32 vCPUs (AMD EPYC).", "r²SCAN relaxation in VASP, after an impact (3 atoms): 223 s on 4 vCPUs (AMD EPYC).", "single point in VASP (r²SCAN), 2 runs (181 to 184 atoms): 461 to 515 s each on 32 vCPUs (AMD EPYC).", "r²SCAN single point in VASP, with Bader's charges by critic2 (184 atoms): 251 s on 32 vCPUs (Intel Xeon)."]}